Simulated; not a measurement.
{"formula": "BaPdGa3", "space_group": "I4mm", "property": "Bader charges", "method": {"name": "r²SCAN, with Bader's analysis of the density", "program": "our DFT code", "known_error": "In our tests on over 100 crystals, our DFT code's and VASP's mean charges of an element differed by 0.01 e in the median, and by about 0.3 e at most, in perchlorates, where our DFT code's match a calculation with all the electrons."}, "notes": ["Sites are numbered by element in the order of the structure's list, and are given only where an element's atoms differ by 0.05 e or more.", "A Bader charge is not an oxidation state: in a salt it's usually smaller, and in an alloy it also counts how the atoms share the space.", "Our own script averages the atoms' charges, and gives any maximum of the density on a bond between two like atoms of a non-metal or metalloid to those atoms.", "Electrons between the atoms, as in an electride, count as an atom's unless the density has a maximum there."], "caution": "The crystal's structure or ground state is in some doubt; see the notes after the results.", "structure": {"cell": {"a": 4.491, "c": 10.877}, "sites": [["Ba", "2a", 0, 0, 0], ["Pd", "2a", 0, 0, 0.3665], ["Ga", "2a", 0, 0, 0.61], ["Ga", "4b", 0, 0.5, 0.2505]], "relaxed_in": "r²SCAN", "starting_structure": "a guess, made by putting other elements into a known structure and scaling its cell"}, "values": {"mean_charges_e": {"Ba": 1.23, "Pd": -0.91, "Ga": -0.11}, "charges_of_unlike_sites_e": {"Ga1": -0.35, "Ga2": 0.01}, "mean_basin_volumes_Å3": {"Ba": 25.4, "Pd": 23.8, "Ga": 20.1}}, "ground_state": {"method": "r²SCAN", "program": "our DFT code", "energy_above_hull_meV_per_atom": 24, "magnetic_order": "none"}, "notes_on_the_results": {"notes": ["The remaining notes are on the crystal's structure and ground state.", "Another structure of this formula, one built by analogy with a form of SrPdGa₃, in space group Cmcm, lies 18 meV per atom below the crystal."]}, "run_times": {"this_property": ["Our DFT code, r²SCAN single point with Bader charges (5 atoms, 864 k-points): 24 s on 4 vCPUs (Intel Xeon)."]}}